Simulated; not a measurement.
{"formula": "IrSe2Br12", "space_group": "C2/m", "property": "magnetic ground state among collinear orders", "method": {"name": "r²SCAN+rVV10", "program": "The DFT code, and the DFT code for spin–orbit coupling, in r²SCAN's locally collinear form", "known_error": "On insulators without a U in our tests, it told rightly whether a magnet has a net moment or is an antiferromagnet in 124 of 135, missed measured ordered moments by 0.4 μB on average, and gave an order to 9 of 22 that really have none. Its competing phases and elements may have used any of our builds. Put on one zero, their energies agreed within 0.13 meV per atom in nine of ten, but about one magnetic run in fifty ended in another state."}, "notes": ["The moments are spins alone, and a site's is that within a sphere whose radius is about 0.4 of its atom's shortest bond. That holds only a third to three quarters of a 4d or 5d ion's spin.", "A label such as Br3 counts that element's sites, in the structure's order.", "The values with spin–orbit coupling rest on a further run, with no atom moved and the spins started along c. All the others leave it out.", "The ground state's two gaps alone don't show whether spin–orbit coupling has inverted the bands.", "Without a U, the gap in r²SCAN+rVV10 of a compound with moments on an open d shell can be several times too narrow.", "The magnetic orders were compared without spin–orbit coupling, which is strong on Ir, and can change which is lowest."], "caution": "Some of these results are doubtful; see the notes after them.", "values": {"magnetic_order": "ferromagnetic", "kind_of_order_is_decided_in_this_method": false, "net_moment_μB_per_formula_unit": 1.0, "magnetisation_T": 0.026, "site_moments_μB": {"Ir": 0.5, "Br3": 0.06}, "with_spin_orbit": {"sizes_of_spin_moments_μB": {"Ir": 0.04}, "net_spin_moment_μB_per_formula_unit": 0.1}, "without_it_on_the_same_k_points": {"sizes_of_spin_moments_μB": {"Ir": 0.51}, "net_spin_moment_μB_per_formula_unit": 1.0}, "list_of_orders": [{"order": "parallel spins", "energy_meV_per_magnetic_atom": 0}, {"order": "spins opposed in none of the Ir–Ir pairs at 6.41 Å and half at 8.92 Å", "energy_meV_per_magnetic_atom": 0.7}, {"order": "spins opposed in all of the Ir–Ir pairs at 6.41 Å and none at 8.92 Å", "energy_meV_per_magnetic_atom": 1.4}, {"order": "spins opposed in none of the Ir–Ir pairs at 6.41 Å and all at 8.92 Å", "energy_meV_per_magnetic_atom": 1.6}]}, "structure": {"cell": {"a": 14.001, "b": 11.053, "c": 6.411, "beta": 113.9}, "sites": [["Ir", "2a", 0, 0, 0], ["Se", "4i", 0.2816, 0, 0.2743], ["Br", "4i", 0.1246, 0, 0.8116], ["Br", "4i", 0.3584, 0, 0.6825], ["Br", "8j", 0.1064, 0.1573, 0.2639], ["Br", "8j", 0.1252, 0.3366, 0.7917]], "relaxed_in": "r²SCAN+rVV10", "starting_structure": "a guess, made by putting other elements into another crystal's structure, and relaxing or resizing it with learned potentials"}, "ground_state": {"method": "r²SCAN+rVV10", "program": "The DFT code, and the DFT code for spin–orbit coupling, in r²SCAN's locally collinear form", "energy_above_hull_meV_per_atom": 12}, "notes_on_the_results": {"notes": ["By their coarse meshes of k-points, the list's energies can be several meV off.", "The magnetic order is undecided, since the lowest states are too close to rank with confidence. One of them has opposed spins and no net moment, and the values are for another.", "This is the lowest state found from seven collinear starts. The list's distances and energies, per Ir, are from rougher runs with fewer k-points, on the structure relaxed from parallel spins. With the full k-points, and relaxed only where that promised a gain, the best other state lies 0.6 meV per Ir higher. The list leaves out further states, from +2.2 up.", "The two runs' gaps are 0.30 eV with the coupling and 0.09 eV without it. The gap with the coupling is given as it stands, so its difference from the ground state's own gap includes the change of PAW data. The spins' common axis was held where it started, and another may be lower in energy.", "With spin–orbit coupling, Ir's spin density can point many ways within each atom, and r²SCAN has no unique form for that. The run with it takes the locally collinear form, which follows the spin's direction at each point. The gap and Ir's spin can depend strongly on that choice, and on the code. The projected form, which is the DFT code's default and takes only the spin along one axis, tends to give narrower gaps, and the multicollinear form wider ones. None is known to be the most accurate.", "The integral of the spin density's size, whatever its direction, is 1.07 μB per formula unit with the coupling and 1.10 without it."]}}